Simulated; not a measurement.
{"material": "Pnnm FeP₂(010) on Cmc2₁ Si₂N₂O(110)", "family": "junctions of semiconductors and insulators", "design": {"substrate": "Si2N2O", "film": "FeP2", "fit": 1}, "method": "One abrupt interface between two stoichiometric slabs in vacuum, at 0 K, with the film strained to the substrate. Indices are on the axes of each space group's standard setting. Each crystal was relaxed beforehand in r²SCAN+rVV10 in VASP. The learned potential PET-MAD ranked its faces and endings, and with D3 chose the arrangement, and but for magnetic metals and some other magnets set the film's thinning and inner displacements and each slab's far face, which DFT holds as they are. r²SCAN+rVV10 in our DFT code (PAW, 480 eV, dipole correction) relaxed up to 6 Å on each side of the interface, and the same atoms of each slab alone, for up to three pairs of endings. The values are those of the pair with the highest work of separation less the cost of its two cuts, which is the potential's less what the bare slabs gain in DFT. Band edges are those of the unstrained bulk crystals in HSE06, plus any spin–orbit shift from r²SCAN in VASP, lined up by the atoms' potentials in each slab's middle, and followed to the interface along any field there.", "check_against_measurements": {"summary": "The valence offsets were compared with published measurements on 103 pairs, whatever face was measured, and the conduction offsets on 40, many of them derived from measured gaps. They were 0.91 and 0.93 eV off (root mean square). Half of the valence offsets were within 0.38 eV, but 19 missed by over 1 eV, and the worst by 3.9 eV. Sorted afterwards, those with a face that is said to be made neutral by a partly filled plane, or with a warning of a field, did no better than predicting no change, and those with a gap of over 6 eV were about 1.2 eV off. The work and the dipole are unchecked. About a fifth of the library was added after this comparison: most of its magnets, ordered alloys and semimetals, every crystal of over 24 atoms, and those with Pr, Nd or a noble gas.", "properties": {"valence offset": {"bar": "missed, with a mean error in a change of 0.92 eV, against a bar of 0.35 and 1.76 for predicting no change", "least_change_taken_as_resolved": "0.95 eV"}, "conduction offset": {"bar": "missed, with a mean error in a change of 0.70 eV, against a bar of 0.35 and 1.42 for predicting no change", "least_change_taken_as_resolved": "0.95 eV"}}}, "warnings": ["Nothing tests how far the two crystals would react in time, or whether this interface could be grown. Other faces, endings or oxygen contents can give very different values."], "substrate": {"formula": "Si2N2O", "space_group": "Cmc2_1", "lattice_lengths_A": [8.874, 5.489, 4.849], "face": "(110)", "cells_in_the_ending": 1, "outer_planes_before_relaxing": "SiN, O at 0.6 Å, N at 1.2 Å, Si₂ at 1.6 Å", "on_the_relaxed_bare_face": "each element's outermost atom lies at a depth of 0.0 Å for N, 0.4 Å for Si and 0.5 Å for O", "hse06_gap_eV": 6.65, "r2scan_rvv10_gap_without_spin_orbit_coupling_eV": 5.54, "spin_orbit_coupling_included": false, "bare_ionisation_energy_eV": 7.83, "bare_electron_affinity_eV": 1.18}, "film": {"formula": "FeP2", "space_group": "Pnnm", "lattice_lengths_A": [4.918, 5.621, 2.711], "face": "(010)", "cells_in_the_ending": 1, "outer_planes_before_relaxing": "P, Fe at 0.7 Å, P at 1.5 Å, P at 2.8 Å", "on_the_relaxed_bare_face": "each element's outermost atom lies at a depth of 0.0 Å for P and 1.0 Å for Fe", "note": "The lattice lengths are the unstrained crystal's, and the bare levels the strained film's.", "hse06_gap_eV": 1.61, "r2scan_rvv10_gap_without_spin_orbit_coupling_eV": 0.68, "spin_orbit_coupling_included": false, "bare_ionisation_energy_eV": 6.46, "bare_electron_affinity_eV": 4.85}, "fit": "2 cells of FeP₂(010) on 1 of Si₂N₂O(110), with [100] along [001], in 25.3 Å² and 88 atoms; the film is strained by −1.4% and −3.8% in the plane and +1.0% along its normal", "values": {"valence_offset_eV": 1.37, "conduction_offset_eV": -3.67, "work_of_separation_J_per_m2": 2.19, "shortest_distance_across_A": 1.67, "interface_dipole_eV": 0.0, "alignment": "straddling (type I), with the lower conduction edge in FeP₂ and the higher valence edge in FeP₂"}, "standard_errors": {}, "definitions": {"valence_offset_eV": "The film's valence edge less the substrate's.", "conduction_offset_eV": "The film's conduction edge less the substrate's.", "work_of_separation_J_per_m2": "The energy to part the interface into two relaxed slabs, with the film still strained.", "shortest_distance_across_A": "The shortest distance between an atom of the substrate and one of the film.", "interface_dipole_eV": "How far joining raises the film's levels against the substrate's, from where a common vacuum level puts them."}, "search": ["the learned potential PET-MAD, with D3's dispersion, relaxed 32 placings, and has a work of separation of 2.28 J/m² for this one", "Si₂N₂O ends, before relaxing and in one cell of its face, in SiN, O at 0.6 Å, N at 1.2 Å, Si₂ at 1.6 Å", "FeP₂ ends, before relaxing and in one cell of its face, in P, Fe at 0.7 Å, P at 1.5 Å, P at 2.8 Å"], "other_endings": [], "bonding": "shortest distance across 1.67 Å (P–N, the film's atom first); contacts within 1.17 times their covalent radii and 0.7 Å of both atoms' shortest: P–N 4.0 per nm² at 1.67 Å, Fe–Si 4.0 per nm² at 2.33 Å", "structure": {"cell_A": [[4.849, 0.0, 0.0], [0.0, 5.217, 0.0], [0.0, 0.0, 53.76]], "symbols": "N Si O N Si Si N O Si N N Si O N Si Si N O Si N N Si O N Si Si N O Si N N Si O N Si Si N O Si N P Fe P P Fe P P Fe P P Fe P P Fe P P Fe P P Fe P P Fe P P Fe P P Fe P P Fe P P Fe P P Fe P P Fe P P Fe P P Fe P", "substrate_atoms": 40, "positions_from_the_learned_potential_A": [[0.73, 2.26, 6.91], [2.23, 2.62, 7.32], [2.81, 4.1, 7.43], [3.18, 1.46, 8.07], [0.03, 1.68, 8.31], [2.43, 0.01, 8.59], [0.75, 0.19, 8.88], [0.22, 2.77, 9.54], [4.85, 4.31, 9.99], [3.17, 4.71, 10.05], [0.75, 4.51, 11.53], [2.42, 4.88, 11.59], [2.68, 1.17, 12.13], [3.17, 3.77, 12.69], [4.85, 4.01, 13.0], [2.42, 2.33, 13.24], [0.75, 2.56, 13.56], [0.25, 5.16, 14.12], [4.85, 1.45, 14.65], [3.17, 1.84, 14.72], [0.75, 1.61, 16.19], [2.42, 1.99, 16.26], [2.68, 3.5, 16.79], [3.17, 0.89, 17.35], [4.85, 1.12, 17.67], [2.42, 4.66, 17.91], [0.75, 4.89, 18.22], [0.25, 2.27, 18.78], [0.0, 3.78, 19.32], [3.18, 4.2, 19.39], [0.77, 3.88, 20.85], [2.43, 4.3, 20.94], [2.64, 0.55, 21.58], [3.2, 3.16, 21.96], [0.0, 3.42, 22.33], [2.43, 1.78, 22.62], [0.79, 2.05, 23.01], [0.13, 4.69, 23.3], [0.07, 0.87, 24.13], [3.26, 1.48, 24.12], [0.14, 3.0, 46.85], [3.4, 4.29, 45.94], [1.75, 2.99, 45.3], [4.14, 4.29, 43.95], [0.9, 2.98, 43.21], [2.49, 4.29, 42.46], [0.08, 2.98, 41.14], [3.32, 4.29, 40.4], [1.71, 2.98, 39.64], [4.13, 4.29, 38.31], [0.89, 2.98, 37.55], [2.51, 4.29, 36.81], [0.08, 2.98, 35.46], [3.32, 4.29, 34.72], [1.71, 2.98, 33.96], [4.13, 4.29, 32.63], [0.89, 2.98, 31.87], [2.51, 4.29, 31.13], [0.08, 2.99, 29.8], [3.32, 4.29, 29.06], [1.71, 2.99, 28.32], [4.14, 4.29, 26.92], [0.93, 2.99, 26.32], [2.46, 4.24, 25.46], [0.14, 0.39, 46.85], [3.4, 1.69, 45.94], [1.75, 0.38, 45.3], [4.14, 1.68, 43.95], [0.9, 0.38, 43.21], [2.49, 1.68, 42.46], [0.08, 0.37, 41.14], [3.32, 1.68, 40.4], [1.71, 0.38, 39.64], [4.13, 1.68, 38.31], [0.89, 0.37, 37.55], [2.51, 1.68, 36.81], [0.08, 0.37, 35.46], [3.32, 1.68, 34.72], [1.71, 0.38, 33.96], [4.13, 1.68, 32.63], [0.89, 0.37, 31.87], [2.51, 1.68, 31.13], [0.08, 0.37, 29.8], [3.32, 1.68, 29.06], [1.71, 0.37, 28.31], [4.18, 1.68, 27.02], [0.91, 0.4, 26.24], [2.52, 1.66, 25.61]], "relaxed_positions_A": [[0.73, 2.26, 6.91], [2.23, 2.62, 7.32], [2.81, 4.1, 7.43], [3.18, 1.46, 8.07], [0.03, 1.68, 8.31], [2.43, 0.01, 8.59], [0.75, 0.19, 8.88], [0.22, 2.77, 9.54], [4.85, 4.31, 9.99], [3.17, 4.71, 10.05], [0.75, 4.51, 11.53], [2.42, 4.88, 11.59], [2.68, 1.17, 12.13], [3.17, 3.77, 12.69], [4.85, 4.01, 13.0], [2.42, 2.33, 13.24], [0.75, 2.56, 13.56], [0.25, 5.16, 14.12], [4.85, 1.45, 14.65], [3.17, 1.84, 14.72], [0.75, 1.61, 16.19], [2.42, 1.99, 16.26], [2.68, 3.5, 16.79], [3.17, 0.89, 17.35], [4.85, 1.12, 17.67], [2.42, 4.66, 17.91], [0.75, 4.89, 18.22], [0.25, 2.27, 18.78], [0.0, 3.78, 19.32], [3.18, 4.2, 19.39], [0.77, 3.87, 20.86], [2.43, 4.28, 20.94], [2.66, 0.52, 21.61], [3.2, 3.12, 21.96], [0.0, 3.4, 22.33], [2.43, 1.76, 22.62], [0.78, 2.01, 23.01], [0.13, 4.65, 23.33], [0.07, 0.84, 24.14], [3.25, 1.48, 24.15], [0.12, 3.06, 46.9], [3.38, 4.36, 45.99], [1.74, 3.06, 45.35], [4.13, 4.36, 44.0], [0.88, 3.05, 43.26], [2.48, 4.36, 42.51], [0.07, 3.05, 41.19], [3.3, 4.35, 40.44], [1.69, 3.05, 39.69], [4.12, 4.35, 38.36], [0.88, 3.05, 37.6], [2.49, 4.35, 36.85], [0.07, 3.05, 35.51], [3.3, 4.35, 34.76], [1.69, 3.05, 34.01], [4.12, 4.35, 32.68], [0.88, 3.05, 31.92], [2.49, 4.35, 31.17], [0.06, 3.05, 29.84], [3.31, 4.35, 29.1], [1.71, 3.05, 28.35], [4.1, 4.34, 26.96], [0.92, 3.04, 26.36], [2.45, 4.27, 25.43], [0.12, 0.45, 46.9], [3.38, 1.75, 45.99], [1.74, 0.45, 45.35], [4.13, 1.75, 44.0], [0.88, 0.44, 43.26], [2.48, 1.75, 42.51], [0.07, 0.44, 41.19], [3.3, 1.74, 40.44], [1.69, 0.44, 39.69], [4.12, 1.74, 38.36], [0.88, 0.44, 37.6], [2.49, 1.75, 36.85], [0.07, 0.44, 35.51], [3.3, 1.74, 34.76], [1.69, 0.44, 34.01], [4.12, 1.74, 32.68], [0.88, 0.44, 31.92], [2.49, 1.75, 31.17], [0.06, 0.44, 29.85], [3.3, 1.74, 29.1], [1.7, 0.42, 28.36], [4.16, 1.71, 27.05], [0.9, 0.45, 26.28], [2.5, 1.68, 25.63]], "largest_force_eV_per_A": 0.038}, "run_times": ["structure search with the learned potential PET-MAD and D3 (88 atoms): 161 s on 16 vCPUs (AMD EPYC).", "r²SCAN+rVV10 potentials and edges of a bulk crystal in our DFT code, 2 runs (6 to 10 atoms): 7 to 12 s each on 16 vCPUs (AMD EPYC).", "HSE06 band edges of a bulk crystal in our DFT code, 2 runs (6 to 10 atoms): 6 to 7 s each on 16 vCPUs (AMD EPYC).", "r²SCAN+rVV10 relaxation of a slab in our DFT code, 3 runs (40 to 88 atoms): 29 to 446 s each on 16 vCPUs (AMD EPYC, Intel Xeon).", "r²SCAN+rVV10 single point of a slab in our DFT code, 3 runs (40 to 88 atoms): 11 to 173 s each on 16 vCPUs (AMD EPYC, Intel Xeon)."]}